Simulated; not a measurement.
{"series": "Covers on the 1.18 nm (111) film of Mo (bcc)", "what_changes": "the element on its upper face, at 5.8 atoms per nm²", "about": "These values are gathered from the members' own records, and the series may have further members that aren't given here. A pair of members is compared in the methods that have both. The methods disagree on it if two put it in opposite orders, each by more than any stated margin, and it's otherwise too close to tell if one is within that margin. Signs are counted likewise. A percentage is null where the mean size is within the margin. Agreement between methods doesn't show that they're right.", "quantities": [{"quantity": "the change in the ballistic conductance along [10-1], in % of the bare film's", "methods_and_checks": [{"for": ["Cl", "F", "H"], "about": "Plane-wave DFT in VASP, for perfect, free-standing cuts through the crystal, relaxed in r²SCAN, and scaled to each other method's lattice. The cover has one atom in each repeat of the bare film, or 5.8 per nm². It's perfectly ordered, so it changes the bands but scatters nothing. Its atoms lie 4.5 Å apart, in rows that are 3.9 Å apart and run at 60° to [10-1] and 30° to [1-21]. Sizes are nominal. The ballistic conductance counts the open channels at 300 K, and isn't a resistivity. It hasn't been checked against measurements."}, {"for": ["N"], "about": "Plane-wave DFT in VASP, for perfect, free-standing cuts through the crystal, relaxed in r²SCAN, and scaled to each other method's lattice. The cover has one atom in each repeat of the bare film, or 5.8 per nm². It's perfectly ordered, so it changes the bands but scatters nothing. Its atoms lie 4.5 Å apart, in rows that are 3.9 Å apart and run at 0° to [10-1] and 90° to [1-21]. Sizes are nominal. The ballistic conductance counts the open channels at 300 K, and isn't a resistivity. It hasn't been checked against measurements."}], "members": [{"member": "Cl", "r²SCAN": -13.0, "PBEsol": -11.0, "RPBE": -17.0}, {"member": "F", "r²SCAN": -19.0, "PBEsol": -16.0, "RPBE": -18.0}, {"member": "H", "r²SCAN": -9.0, "PBEsol": -6.0, "RPBE": -14.0}, {"member": "N", "r²SCAN": -10.0, "PBEsol": -8.0, "RPBE": -16.0}], "agreement": {"margin": 3.0, "all methods": {"on_each_member's_sign": {"agree": 4, "disagree": 0}, "on_each_pair's_order": {"agree": 1, "disagree": 0, "too_close_to_tell": 5}}, "PBEsol against r²SCAN": {"on_each_member's_sign": {"agree": 4, "disagree": 0}, "on_each_pair's_order": {"agree": 4, "disagree": 0, "too_close_to_tell": 2}, "mean_difference": 2.5, "mean_absolute_difference_as_percent_of_the_mean_size": 19.6, "mean_absolute_difference_in_changes_between_members_as_percent_of_their_mean_size": 12.1}, "RPBE against r²SCAN": {"on_each_member's_sign": {"agree": 4, "disagree": 0}, "on_each_pair's_order": {"agree": 1, "disagree": 0, "too_close_to_tell": 5}, "mean_difference": -3.5, "mean_absolute_difference_as_percent_of_the_mean_size": 31.4, "mean_absolute_difference_in_changes_between_members_as_percent_of_their_mean_size": 66.7}}}, {"quantity": "the change in the ballistic conductance along [1-21], in % of the bare film's", "methods_and_checks": [{"for": ["Cl", "F", "H"], "about": "Plane-wave DFT in VASP, for perfect, free-standing cuts through the crystal, relaxed in r²SCAN, and scaled to each other method's lattice. The cover has one atom in each repeat of the bare film, or 5.8 per nm². It's perfectly ordered, so it changes the bands but scatters nothing. Its atoms lie 4.5 Å apart, in rows that are 3.9 Å apart and run at 60° to [10-1] and 30° to [1-21]. Sizes are nominal. The ballistic conductance counts the open channels at 300 K, and isn't a resistivity. It hasn't been checked against measurements."}, {"for": ["N"], "about": "Plane-wave DFT in VASP, for perfect, free-standing cuts through the crystal, relaxed in r²SCAN, and scaled to each other method's lattice. The cover has one atom in each repeat of the bare film, or 5.8 per nm². It's perfectly ordered, so it changes the bands but scatters nothing. Its atoms lie 4.5 Å apart, in rows that are 3.9 Å apart and run at 0° to [10-1] and 90° to [1-21]. Sizes are nominal. The ballistic conductance counts the open channels at 300 K, and isn't a resistivity. It hasn't been checked against measurements."}], "members": [{"member": "Cl", "r²SCAN": -11.0, "PBEsol": -12.0, "RPBE": -14.0}, {"member": "F", "r²SCAN": -11.0, "PBEsol": -11.0, "RPBE": -12.0}, {"member": "H", "r²SCAN": 1.0, "PBEsol": 0.0, "RPBE": -5.0}, {"member": "N", "r²SCAN": -8.0, "PBEsol": -7.0, "RPBE": -14.0}], "agreement": {"margin": 3.0, "all methods": {"on_each_member's_sign": {"agree": 3, "disagree": 0, "too_close_to_tell": 1}, "on_each_pair's_order": {"agree": 3, "disagree": 0, "too_close_to_tell": 3}}, "PBEsol against r²SCAN": {"on_each_member's_sign": {"agree": 3, "disagree": 0, "too_close_to_tell": 1}, "on_each_pair's_order": {"agree": 3, "disagree": 0, "too_close_to_tell": 3}, "mean_difference": -0.25, "mean_absolute_difference_as_percent_of_the_mean_size": 9.7, "mean_absolute_difference_in_changes_between_members_as_percent_of_their_mean_size": 17.9}, "RPBE against r²SCAN": {"on_each_member's_sign": {"agree": 3, "disagree": 0, "too_close_to_tell": 1}, "on_each_pair's_order": {"agree": 3, "disagree": 0, "too_close_to_tell": 3}, "mean_difference": -4.0, "mean_absolute_difference_as_percent_of_the_mean_size": 51.6, "mean_absolute_difference_in_changes_between_members_as_percent_of_their_mean_size": 46.2}}}]}